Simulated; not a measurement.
{"material": "R-3m PdCoO₂(01-12) on P2₁2₁2₁ BaGeO₃(001)", "family": "metals on semiconductors and insulators", "design": {"substrate": "BaGeO3", "film": "PdCoO2", "fit": 1}, "method": "One abrupt interface between two stoichiometric slabs in vacuum, at 0 K, with the film strained to the substrate. Indices are on the axes of each space group's standard setting. Each crystal was relaxed beforehand in r²SCAN+rVV10 in VASP. The learned potential PET-MAD ranked its faces and endings, and with D3 chose the arrangement, and but for magnetic metals and some other magnets set the film's thinning and inner displacements and each slab's far face, which DFT holds as they are. r²SCAN+rVV10 in our DFT code (PAW, 480 eV, dipole correction) relaxed up to 6 Å on each side of the interface, and the same atoms of each slab alone, for up to three pairs of endings. The values are those of the pair with the highest work of separation less the cost of its two cuts, which is the potential's less what the bare slabs gain in DFT. Band edges are those of the unstrained bulk crystals in HSE06, plus any spin–orbit shift from r²SCAN in VASP, lined up by the atoms' potentials in each slab's middle, and followed to the interface along any field there.", "check_against_measurements": {"summary": "The barriers were compared with published measurements on 249 pairs, whatever face was measured and with a pair's two barriers related by its measured gap, and were 0.45 eV off for electrons and 0.53 for holes (root mean square), with the largest misses on wide gaps. Their differences between two substrates under one metal beat predicting none, though for electrons only narrowly without the gaps of over 5 eV, but those between two metals on one substrate didn't: they were 0.44 eV off against 0.38, though 70% of those measured at 0.2 eV or more had the right sign. The works were compared with those of 62 pairs, mostly from liquid drops on ceramics or glass and then raised by 28% (the median by which the solid metals' calculated surface energies exceed their liquids' measured surface tensions), and were 0.76 J/m² too high on average, most of all on nitrides, SiC and diamond, and their differences were worse than predicting none (1.04 against 0.54 J/m²). The dipole is unchecked. Where two metals' barriers were calculated to differ by 0.65 eV or more, the measured difference was typically a third of that, so a ranking of metals is the calculation's, and may not hold in real contacts. The 25 electron barriers that were calculated at 0.6 eV or less, with 1.5 eV or more for holes, were 0.5 eV too low on average. About a fifth of the library was added after this comparison: most of its magnets, ordered alloys and semimetals, every crystal of over 24 atoms, and those with Pr, Nd or a noble gas. Eleven electron barriers with those metals, seven of them Cr's, were then 0.77 eV off, or 0.43 without Cr on BN, which was 2.2 eV too low. Three more were stopped unfinished.", "properties": {"electron barrier": {"bar": "missed, with an error in a change of substrate of 0.63 eV, against a bar of 0.40 and 1.31 for predicting no change", "least_change_taken_as_resolved": "0.65 eV"}, "hole barrier": {"bar": "missed, with an error in a change of substrate of 0.80 eV, against a bar of 0.40 and 1.71 for predicting no change", "least_change_taken_as_resolved": "0.8 eV"}}, "failed": {"a barrier's change between two metals on one substrate": "an error of 0.44 eV, against a bar of 0.40 and 0.38 for predicting no change", "work of separation": "an error in a change of 1.04 J/m², against a bar of 0.45 and 0.54 for predicting no change"}}, "warnings": ["Nothing tests how far the two crystals would react in time, or whether this interface could be grown. Other faces, endings or oxygen contents can give very different values."], "caution": "Some of these results are doubtful; see the notes after them.", "substrate": {"formula": "BaGeO3", "space_group": "P2_12_12_1", "lattice_lengths_A": [4.594, 5.7, 12.793], "face": "(001)", "cells_in_the_ending": 1, "outer_planes_before_relaxing": "O, Ba at 0.5 Å, GeO at 1.2 Å, O at 1.6 Å", "on_the_relaxed_bare_face": "each element's outermost atom lies at a depth of 0.0 Å for O, 0.4 Å for Ba and 1.1 Å for Ge", "hse06_gap_eV": 5.51, "r2scan_rvv10_gap_without_spin_orbit_coupling_eV": 4.32, "spin_orbit_coupling_included": true, "bare_ionisation_energy_eV": 6.62, "bare_electron_affinity_eV": 1.11}, "film": {"formula": "PdCoO2", "space_group": "R-3m", "lattice_lengths_A": [2.817, 2.817, 17.74], "face": "(01-12)", "cells_in_the_ending": 1, "outer_planes_before_relaxing": "O, PdCo at 0.5 Å, O at 1.1 Å, O at 2.4 Å", "on_the_relaxed_bare_face": "each element's outermost atom lies at a depth of 0.0 Å for O, 0.5 Å for Co and 0.6 Å for Pd", "note": "The lattice lengths are the unstrained crystal's, and the bare levels the strained film's.", "bare_work_function_eV": 5.05}, "fit": "6 cells of PdCoO₂(01-12) on 4 of BaGeO₃(001), with [2-1-10] along [010], in 104.7 Å² and 240 atoms; the film is strained by +1.2% and −0.1% in the plane and −0.3% along its normal", "values": {"electron_barrier_eV": 2.01, "hole_barrier_eV": 3.5, "work_of_separation_J_per_m2": 0.84, "shortest_distance_across_A": 1.93, "interface_dipole_eV": 1.93}, "standard_errors": {}, "definitions": {"electron_barrier_eV": "The substrate's conduction edge less the Fermi level.", "hole_barrier_eV": "The Fermi level less the substrate's valence edge.", "work_of_separation_J_per_m2": "The energy to part the interface into two relaxed slabs, with the film still strained.", "shortest_distance_across_A": "The shortest distance between an atom of the substrate and one of the film.", "interface_dipole_eV": "How far joining raises the film's levels against the substrate's, from where a common vacuum level puts them."}, "search": ["the learned potential PET-MAD, with D3's dispersion, relaxed 32 placings, and has a work of separation of 0.83 J/m² for this one", "BaGeO₃ ends, before relaxing and in one cell of its face, in O, Ba at 0.5 Å, GeO at 1.2 Å, O at 1.6 Å", "PdCoO₂ ends, before relaxing and in one cell of its face, in O, PdCo at 0.5 Å, O at 1.1 Å, O at 2.4 Å"], "other_endings": [], "bonding": "shortest distance across 1.93 Å (Co–O, the film's atom first); contacts within 1.17 times their covalent radii and 0.7 Å of both atoms' shortest: Co–O 2.9 per nm² at 1.93–2.02 Å, O–Ba 2.9 per nm² at 2.46–2.80 Å, Pd–Ba 1.9 per nm² at 2.91–3.15 Å, Co–Ba 2.9 per nm² at 3.26–3.64 Å", "structure": {"cell_A": [[0.0, 5.7, 0.0], [-18.375, 0.0, 0.0], [0.0, 0.0, 43.2]], "symbols": "O Ba O Ge O O Ge O Ba O O Ba O Ge O O Ge O Ba O O Ba O Ge O O Ge O Ba O O Ba O Ge O O Ge O Ba O O Ba O Ge O O Ge O Ba O O Ba O Ge O O Ge O Ba O O Ba O Ge O O Ge O Ba O O Ba O Ge O O Ge O Ba O O Ba O Ge O O Ge O Ba O O Ba O Ge O O Ge O Ba O O Ba O Ge O O Ge O Ba O O Ba O Ge O O Ge O Ba O O Co Pd O O Co Pd O O Co Pd O O Co Pd O O Co Pd O O Co Pd O O Co Pd O O Co Pd O O Co Pd O O Co Pd O O Co Pd O O Co Pd O O Co Pd O O Co Pd O O Co Pd O O Co Pd O O Co Pd O O Co Pd O O Co Pd O O Co Pd O O Co Pd O O Co Pd O O Co Pd O O Co Pd O O Co Pd O O Co Pd O O Co Pd O O Co Pd O O Co Pd O O Co Pd O", "substrate_atoms": 120, "positions_from_the_learned_potential_A": [[-12.7, 5.24, 6.98], [-10.48, 1.01, 7.38], [-12.71, 2.3, 7.91], [-13.0, 3.98, 8.09], [-10.2, 4.01, 8.43], [-12.5, 4.43, 9.79], [-10.72, 4.56, 10.06], [-10.43, 0.57, 10.14], [-12.78, 1.8, 10.86], [-10.38, 3.5, 11.36], [-12.61, 0.64, 13.24], [-10.23, 4.67, 13.71], [-12.59, 3.45, 14.37], [-12.29, 1.75, 14.52], [-10.51, 1.65, 14.84], [-12.81, 1.2, 16.16], [-10.0, 1.1, 16.48], [-10.29, 5.1, 16.63], [-12.52, 3.88, 17.28], [-10.31, 2.21, 17.76], [-12.61, 5.05, 19.74], [-10.39, 0.89, 20.02], [-12.32, 2.35, 20.9], [-12.87, 3.97, 21.06], [-9.92, 4.76, 22.06], [-12.48, 4.67, 22.69], [-10.9, 4.62, 23.57], [-10.71, 0.41, 24.44], [-13.0, 1.74, 23.53], [-10.7, 3.17, 24.47], [-8.11, 5.24, 6.98], [-5.88, 1.01, 7.38], [-8.11, 2.3, 7.91], [-8.4, 3.98, 8.09], [-5.61, 4.01, 8.43], [-7.91, 4.43, 9.79], [-6.13, 4.56, 10.06], [-5.83, 0.57, 10.14], [-8.19, 1.8, 10.86], [-5.78, 3.5, 11.36], [-8.02, 0.64, 13.24], [-5.63, 4.67, 13.71], [-7.99, 3.45, 14.37], [-7.7, 1.75, 14.52], [-5.92, 1.65, 14.84], [-8.21, 1.2, 16.16], [-5.4, 1.1, 16.48], [-5.69, 5.1, 16.63], [-7.93, 3.88, 17.28], [-5.72, 2.21, 17.76], [-8.04, 4.94, 20.08], [-5.9, 1.02, 20.22], [-8.49, 2.26, 21.21], [-8.38, 3.97, 21.48], [-5.62, 3.7, 21.54], [-7.64, 4.1, 23.14], [-5.85, 4.42, 23.2], [-5.75, 0.44, 22.99], [-8.2, 1.31, 23.71], [-4.93, 3.51, 24.36], [-3.52, 5.24, 6.98], [-1.29, 1.01, 7.38], [-3.52, 2.3, 7.91], [-3.81, 3.98, 8.09], [-1.01, 4.01, 8.43], [-3.31, 4.43, 9.79], [-1.53, 4.56, 10.06], [-1.24, 0.57, 10.14], [-3.6, 1.8, 10.86], [-1.19, 3.5, 11.36], [-3.42, 0.64, 13.24], [-1.04, 4.67, 13.71], [-3.4, 3.45, 14.37], [-3.11, 1.75, 14.52], [-1.32, 1.65, 14.84], [-3.62, 1.2, 16.16], [-0.81, 1.1, 16.48], [-1.1, 5.1, 16.63], [-3.34, 3.88, 17.28], [-1.13, 2.21, 17.76], [-3.88, 4.98, 19.58], [-1.28, 1.01, 20.03], [-3.48, 2.21, 20.72], [-3.94, 3.86, 20.88], [-0.96, 4.05, 20.9], [-3.25, 4.63, 22.33], [-1.48, 4.46, 22.61], [-1.08, 0.42, 22.78], [-3.36, 1.54, 23.54], [-1.26, 3.13, 23.63], [-17.3, 5.24, 6.98], [-15.07, 1.01, 7.38], [-17.3, 2.3, 7.91], [-17.59, 3.98, 8.09], [-14.79, 4.01, 8.43], [-17.09, 4.43, 9.79], [-15.32, 4.56, 10.06], [-15.02, 0.57, 10.14], [-17.38, 1.8, 10.86], [-14.97, 3.5, 11.36], [-17.21, 0.64, 13.24], [-14.82, 4.67, 13.71], [-17.18, 3.45, 14.37], [-16.89, 1.75, 14.52], [-15.1, 1.65, 14.84], [-17.4, 1.2, 16.16], [-14.59, 1.1, 16.48], [-14.88, 5.1, 16.63], [-17.12, 3.88, 17.28], [-14.91, 2.21, 17.76], [-17.04, 5.03, 19.61], [-15.02, 1.01, 20.07], [-17.28, 2.19, 20.61], [-17.55, 3.89, 20.79], [-14.64, 3.79, 21.37], [-17.08, 4.3, 22.48], [-15.34, 4.5, 22.89], [-15.12, 0.5, 22.81], [-17.44, 1.72, 23.47], [-15.06, 3.51, 24.27], [-7.66, 4.79, 36.22], [-8.7, 3.37, 35.69], [-5.78, 4.79, 35.66], [-9.92, 4.79, 35.25], [-8.34, 3.37, 33.89], [-9.47, 4.79, 33.4], [-6.4, 3.37, 33.36], [-10.6, 3.37, 32.86], [-8.98, 4.79, 31.56], [-10.12, 3.37, 31.04], [-7.05, 4.79, 31.04], [-11.25, 4.79, 30.52], [-9.64, 3.36, 29.23], [-10.77, 4.77, 28.68], [-7.69, 3.39, 28.74], [-5.78, 3.4, 28.11], [-10.3, 4.75, 26.85], [-5.39, 3.44, 26.23], [-8.36, 4.81, 26.44], [-6.51, 4.9, 25.82], [-13.79, 4.79, 36.22], [-14.83, 3.37, 35.69], [-11.91, 4.79, 35.66], [-16.04, 4.79, 35.25], [-14.46, 3.37, 33.89], [-15.59, 4.79, 33.4], [-12.53, 3.37, 33.36], [-16.73, 3.37, 32.86], [-15.11, 4.79, 31.56], [-16.24, 3.37, 31.04], [-13.18, 4.79, 31.04], [-17.37, 4.79, 30.53], [-15.74, 3.36, 29.23], [-16.88, 4.79, 28.72], [-13.81, 3.37, 28.72], [-11.9, 3.36, 28.15], [-16.42, 4.78, 26.87], [-11.44, 3.33, 26.3], [-14.45, 4.76, 26.35], [-12.56, 4.75, 25.79], [-1.54, 4.79, 36.22], [-2.58, 3.37, 35.69], [-18.03, 4.79, 35.66], [-3.79, 4.79, 35.25], [-2.21, 3.37, 33.89], [-3.34, 4.79, 33.4], [-0.28, 3.37, 33.36], [-4.48, 3.37, 32.86], [-2.86, 4.79, 31.56], [-3.99, 3.37, 31.04], [-0.93, 4.79, 31.04], [-5.12, 4.8, 30.5], [-3.52, 3.39, 29.2], [-4.65, 4.81, 28.65], [-1.59, 3.38, 28.73], [-18.02, 3.36, 28.23], [-4.2, 4.85, 26.78], [-17.63, 3.38, 26.44], [-2.21, 4.83, 26.39], [-0.29, 4.81, 25.91], [-7.66, 1.94, 36.22], [-8.7, 0.52, 35.69], [-5.78, 1.94, 35.66], [-9.92, 1.94, 35.25], [-8.34, 0.52, 33.89], [-9.47, 1.94, 33.4], [-6.4, 0.52, 33.36], [-10.6, 0.52, 32.86], [-8.98, 1.94, 31.56], [-10.12, 0.52, 31.04], [-7.05, 1.94, 31.04], [-11.26, 1.94, 30.52], [-9.64, 0.51, 29.22], [-10.79, 1.93, 28.68], [-7.7, 0.52, 28.74], [-5.77, 0.55, 28.19], [-10.31, 1.91, 26.88], [-5.44, 0.57, 26.39], [-8.36, 1.98, 26.56], [-6.52, 1.98, 25.87], [-13.79, 1.94, 36.22], [-14.83, 0.52, 35.69], [-11.91, 1.94, 35.66], [-16.04, 1.94, 35.25], [-14.46, 0.52, 33.89], [-15.59, 1.94, 33.4], [-12.53, 0.52, 33.36], [-16.73, 0.52, 32.86], [-15.11, 1.94, 31.56], [-16.24, 0.52, 31.04], [-13.18, 1.94, 31.04], [-17.37, 1.95, 30.53], [-15.74, 0.51, 29.22], [-16.88, 1.94, 28.72], [-13.82, 0.48, 28.69], [-11.9, 0.48, 28.14], [-16.43, 1.93, 26.86], [-11.43, 0.46, 26.3], [-14.47, 1.91, 26.51], [-12.59, 1.89, 25.96], [-1.54, 1.94, 36.22], [-2.58, 0.52, 35.69], [-18.03, 1.94, 35.66], [-3.79, 1.94, 35.25], [-2.21, 0.52, 33.89], [-3.34, 1.94, 33.4], [-0.28, 0.52, 33.36], [-4.48, 0.52, 32.86], [-2.86, 1.94, 31.56], [-3.99, 0.52, 31.04], [-0.93, 1.94, 31.04], [-5.12, 1.95, 30.5], [-3.52, 0.54, 29.21], [-4.65, 1.98, 28.65], [-1.59, 0.52, 28.74], [-18.02, 0.51, 28.26], [-4.19, 2.0, 26.77], [-17.64, 0.49, 26.48], [-2.19, 1.96, 26.45], [-0.29, 1.91, 25.93]], "relaxed_positions_A": [[-12.7, 5.24, 6.98], [-10.48, 1.01, 7.38], [-12.71, 2.3, 7.91], [-13.0, 3.98, 8.09], [-10.2, 4.01, 8.43], [-12.5, 4.43, 9.79], [-10.72, 4.56, 10.06], [-10.43, 0.57, 10.14], [-12.78, 1.8, 10.86], [-10.38, 3.5, 11.36], [-12.61, 0.64, 13.24], [-10.23, 4.67, 13.71], [-12.59, 3.45, 14.37], [-12.29, 1.75, 14.52], [-10.51, 1.65, 14.84], [-12.81, 1.2, 16.16], [-10.0, 1.1, 16.48], [-10.29, 5.1, 16.63], [-12.52, 3.88, 17.28], [-10.31, 2.21, 17.76], [-12.62, 5.05, 19.71], [-10.4, 0.89, 20.04], [-12.34, 2.35, 20.86], [-12.88, 3.97, 21.03], [-9.95, 4.73, 22.03], [-12.5, 4.66, 22.66], [-10.93, 4.61, 23.56], [-10.72, 0.41, 24.41], [-13.01, 1.73, 23.52], [-10.71, 3.16, 24.45], [-8.11, 5.24, 6.98], [-5.88, 1.01, 7.38], [-8.11, 2.3, 7.91], [-8.4, 3.98, 8.09], [-5.61, 4.01, 8.43], [-7.91, 4.43, 9.79], [-6.13, 4.56, 10.06], [-5.83, 0.57, 10.14], [-8.19, 1.8, 10.86], [-5.78, 3.5, 11.36], [-8.02, 0.64, 13.24], [-5.63, 4.67, 13.71], [-7.99, 3.45, 14.37], [-7.7, 1.75, 14.52], [-5.92, 1.65, 14.84], [-8.21, 1.2, 16.16], [-5.4, 1.1, 16.48], [-5.69, 5.1, 16.63], [-7.93, 3.88, 17.28], [-5.72, 2.21, 17.76], [-8.06, 4.94, 20.05], [-5.93, 1.04, 20.25], [-8.48, 2.27, 21.17], [-8.39, 3.98, 21.46], [-5.63, 3.73, 21.54], [-7.65, 4.14, 23.12], [-5.87, 4.44, 23.21], [-5.77, 0.46, 22.97], [-8.21, 1.36, 23.71], [-4.93, 3.52, 24.35], [-3.52, 5.24, 6.98], [-1.29, 1.01, 7.38], [-3.52, 2.3, 7.91], [-3.81, 3.98, 8.09], [-1.01, 4.01, 8.43], [-3.31, 4.43, 9.79], [-1.53, 4.56, 10.06], [-1.24, 0.57, 10.14], [-3.6, 1.8, 10.86], [-1.19, 3.5, 11.36], [-3.42, 0.64, 13.24], [-1.04, 4.67, 13.71], [-3.4, 3.45, 14.37], [-3.11, 1.75, 14.52], [-1.32, 1.65, 14.84], [-3.62, 1.2, 16.16], [-0.81, 1.1, 16.48], [-1.1, 5.1, 16.63], [-3.34, 3.88, 17.28], [-1.13, 2.21, 17.76], [-3.93, 4.99, 19.54], [-1.3, 1.04, 20.05], [-3.51, 2.23, 20.67], [-3.97, 3.89, 20.86], [-0.98, 4.07, 20.84], [-3.25, 4.66, 22.28], [-1.48, 4.47, 22.56], [-1.07, 0.42, 22.75], [-3.37, 1.57, 23.55], [-1.26, 3.12, 23.55], [-17.3, 5.24, 6.98], [-15.07, 1.01, 7.38], [-17.3, 2.3, 7.91], [-17.59, 3.98, 8.09], [-14.79, 4.01, 8.43], [-17.09, 4.43, 9.79], [-15.32, 4.56, 10.06], [-15.02, 0.57, 10.14], [-17.38, 1.8, 10.86], [-14.97, 3.5, 11.36], [-17.21, 0.64, 13.24], [-14.82, 4.67, 13.71], [-17.18, 3.45, 14.37], [-16.89, 1.75, 14.52], [-15.1, 1.65, 14.84], [-17.4, 1.2, 16.16], [-14.59, 1.1, 16.48], [-14.88, 5.1, 16.63], [-17.12, 3.88, 17.28], [-14.91, 2.21, 17.76], [-17.06, 5.06, 19.56], [-15.02, 1.02, 20.09], [-17.29, 2.22, 20.5], [-17.57, 3.9, 20.72], [-14.65, 3.8, 21.31], [-17.11, 4.3, 22.41], [-15.36, 4.48, 22.85], [-15.14, 0.49, 22.78], [-17.43, 1.73, 23.47], [-15.14, 3.44, 24.2], [-7.66, 4.79, 36.22], [-8.7, 3.36, 35.69], [-5.78, 4.79, 35.66], [-9.92, 4.79, 35.25], [-8.33, 3.36, 33.89], [-9.47, 4.79, 33.39], [-6.4, 3.36, 33.36], [-10.6, 3.36, 32.86], [-8.98, 4.79, 31.56], [-10.12, 3.36, 31.04], [-7.05, 4.79, 31.04], [-11.25, 4.79, 30.52], [-9.63, 3.35, 29.22], [-10.77, 4.76, 28.67], [-7.69, 3.39, 28.74], [-5.78, 3.39, 28.12], [-10.3, 4.74, 26.85], [-5.39, 3.44, 26.23], [-8.36, 4.8, 26.44], [-6.5, 4.89, 25.81], [-13.79, 4.79, 36.22], [-14.82, 3.36, 35.69], [-11.9, 4.79, 35.66], [-16.04, 4.79, 35.25], [-14.46, 3.36, 33.89], [-15.59, 4.79, 33.39], [-12.53, 3.36, 33.36], [-16.72, 3.36, 32.86], [-15.11, 4.79, 31.56], [-16.24, 3.36, 31.04], [-13.18, 4.79, 31.04], [-17.37, 4.79, 30.54], [-15.74, 3.36, 29.23], [-16.88, 4.78, 28.72], [-13.81, 3.36, 28.72], [-11.91, 3.35, 28.15], [-16.41, 4.78, 26.9], [-11.44, 3.32, 26.3], [-14.44, 4.76, 26.39], [-12.56, 4.75, 25.77], [-1.54, 4.79, 36.22], [-2.57, 3.36, 35.69], [-18.03, 4.79, 35.66], [-3.79, 4.79, 35.25], [-2.21, 3.36, 33.89], [-3.34, 4.79, 33.39], [-0.28, 3.36, 33.36], [-4.47, 3.36, 32.86], [-2.86, 4.79, 31.56], [-3.99, 3.36, 31.04], [-0.93, 4.79, 31.04], [-5.12, 4.79, 30.51], [-3.52, 3.38, 29.2], [-4.65, 4.81, 28.66], [-1.59, 3.38, 28.72], [-18.03, 3.36, 28.23], [-4.2, 4.84, 26.8], [-17.62, 3.38, 26.44], [-2.21, 4.82, 26.39], [-0.28, 4.8, 25.9], [-7.66, 1.94, 36.22], [-8.7, 0.51, 35.69], [-5.78, 1.94, 35.66], [-9.92, 1.94, 35.25], [-8.33, 0.51, 33.89], [-9.47, 1.94, 33.39], [-6.4, 0.51, 33.36], [-10.6, 0.51, 32.86], [-8.98, 1.94, 31.56], [-10.12, 0.51, 31.04], [-7.05, 1.94, 31.04], [-11.25, 1.94, 30.52], [-9.64, 0.5, 29.22], [-10.79, 1.92, 28.68], [-7.7, 0.51, 28.73], [-5.78, 0.54, 28.18], [-10.31, 1.9, 26.88], [-5.43, 0.57, 26.38], [-8.36, 1.98, 26.55], [-6.5, 1.96, 25.84], [-13.79, 1.94, 36.22], [-14.82, 0.51, 35.69], [-11.9, 1.94, 35.66], [-16.04, 1.94, 35.25], [-14.46, 0.51, 33.89], [-15.59, 1.94, 33.39], [-12.53, 0.51, 33.36], [-16.72, 0.51, 32.86], [-15.11, 1.94, 31.56], [-16.24, 0.51, 31.04], [-13.18, 1.94, 31.04], [-17.37, 1.94, 30.54], [-15.74, 0.51, 29.23], [-16.89, 1.94, 28.72], [-13.82, 0.48, 28.7], [-11.91, 0.48, 28.14], [-16.43, 1.93, 26.89], [-11.43, 0.45, 26.29], [-14.47, 1.89, 26.51], [-12.58, 1.88, 25.93], [-1.54, 1.94, 36.22], [-2.57, 0.51, 35.69], [-18.03, 1.94, 35.66], [-3.79, 1.94, 35.25], [-2.21, 0.51, 33.89], [-3.34, 1.94, 33.39], [-0.28, 0.51, 33.36], [-4.47, 0.51, 32.86], [-2.86, 1.94, 31.56], [-3.99, 0.51, 31.04], [-0.93, 1.94, 31.04], [-5.12, 1.94, 30.51], [-3.52, 0.53, 29.21], [-4.65, 1.97, 28.66], [-1.59, 0.51, 28.73], [-18.03, 0.51, 28.26], [-4.2, 1.99, 26.79], [-17.62, 0.48, 26.47], [-2.2, 1.94, 26.45], [-0.29, 1.91, 25.92]], "largest_force_eV_per_A": 0.076}, "notes_on_the_results": {"known_limit": "Against measurements of liquid metals on crystals with a gap, this method's works of separation did worse than predicting no change. They are those of ideal, clean faces, and can be many times the measured ones, above all on diamond, SiC and nitrides. ", "warnings": ["The joined cell has rearranged, moving an atom of O in BaGeO₃ by 1.4 Å, and another search could end elsewhere."]}, "run_times": ["structure search with the learned potential PET-MAD and D3 (240 atoms): 644 s on 16 vCPUs (AMD EPYC).", "r²SCAN+rVV10 potentials and edges of a bulk crystal in our DFT code (20 atoms): 19 s on 16 vCPUs (AMD EPYC).", "HSE06 band edges of a bulk crystal in our DFT code (20 atoms): 12 s on 60 vCPUs (AMD EPYC).", "r²SCAN+rVV10 relaxation of a slab in our DFT code, 3 runs (120 to 240 atoms): 233 to 2,438 s each on 16 vCPUs (AMD EPYC, Intel Xeon).", "r²SCAN+rVV10 single point of a slab in our DFT code (240 atoms): 356 s on 60 vCPUs (Intel Xeon).", "r²SCAN+rVV10 single point of a slab in our DFT code, 2 runs (120 atoms): 139 to 156 s each on 16 vCPUs (AMD EPYC, Intel Xeon)."]}